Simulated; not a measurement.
{"formula": "Ba4LaIr3O12", "space_group": "C2/m", "property": "altermagnetism and spin splitting", "method": {"name": "r²SCAN", "program": "dft", "known_error": "Its classing of a given order agreed with a second analysis for all 137 antiferromagnets in our tests, so it is as sure as the calculated order and structure."}, "notes": ["These values belong to the calculated collinear order, which may well not be the real one, and another order would have others.", "The values leave out spin–orbit coupling.", "The remaining notes are on the crystal's structure and ground state.", "The ground state's two gaps alone don't show whether spin–orbit coupling has inverted the bands.", "The magnetic orders were compared without spin–orbit coupling, which is strong on Ir, and can change which is lowest.", "r²SCAN can choose the wrong magnetic order, or give one to a crystal that really has none."], "caution": "The crystal's structure or ground state is in some doubt; see the notes after the results.", "values": {"is_altermagnet": false, "largest_spin_moment_within_a_sphere_μB": 0.45}, "structure": {"cell": {"a": 10.251, "b": 5.995, "c": 10.751, "beta": 111.83}, "sites": [["Ba", "4i", 0.1281, 0, 0.3905], ["Ba", "4i", 0.2732, 0, 0.8428], ["La", "2a", 0, 0, 0], ["Ir", "2d", 0, 0.5, 0.5], ["Ir", "4i", 0.4324, 0, 0.2482], ["O", "4i", 0.2473, 0, 0.1127], ["O", "4i", 0.374, 0, 0.6061], ["O", "8j", 0.0111, 0.2641, 0.8465], ["O", "8j", 0.1129, 0.2637, 0.6328]], "relaxed_in": "r²SCAN", "starting_structure": "a guess, made by putting other elements into another crystal's structure, and relaxing or resizing it with learned potentials"}, "ground_state": {"method": "r²SCAN", "program": "dft", "energy_above_hull_meV_per_atom": 0, "magnetic_order": "antiferromagnetic"}, "notes_on_the_results": {"notes": ["In the calculated order, spins are opposed in all of the Ir2–Ir2 pairs at 5.07 Å and in none at 5.94 Å. An element's sites are numbered as they come in the structure. The real crystal's pattern can be another.", "It isn't an altermagnet, since an inversion takes one spin's atoms to the other's, which makes the two spins' bands the same at every k-point. None of the orders that were searched is one.", "The remaining notes are on the crystal's structure and ground state.", "Without a U, the gap in r²SCAN of a compound with moments on an open d shell can be several times too narrow."]}}